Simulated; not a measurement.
{"formula": "GdCoH6", "space_group": "R-3m", "property": "magnetic ground state among collinear orders", "method": {"name": "r²SCAN", "program": "dft", "known_error": "On compounds whose moments are Gd's in our tests, it told rightly whether a magnet has a net moment or is an antiferromagnet in 74 of 88, and gave a net moment to 14 of the 68 antiferromagnets. Its competing phases and elements may have used any of our builds. Put on one zero, their energies agreed within 0.13 meV per atom in nine of ten, but about one magnetic run in fifty ended in another state."}, "notes": ["The moments are spins alone, and a site's is that within a sphere whose radius is about 0.4 of its atom's shortest bond.", "The gap in r²SCAN is typically 20 to 30% too narrow, by our tests."], "caution": "Some of these results are doubtful; see the notes after them.", "structure": {"cell": {"a": 4.337, "c": 11.093}, "sites": [["Gd", "3a", 0, 0, 0], ["Co", "3b", 0, 0, 0.5], ["H", "18h", 0.1661, 0.8339, 0.2415]], "relaxed_in": "r²SCAN", "starting_structure": "a guess, made by putting other elements into another crystal's structure, and relaxing or resizing it with learned potentials"}, "values": {"magnetic_order": "antiferromagnetic", "kind_of_order_is_decided_in_this_method": true, "net_moment_μB_per_formula_unit": 0.0, "site_moments_μB": {"Gd": [6.9, -6.9]}, "list_of_orders": [{"order": "the ground state's order (spins opposed in 2/3 of the Gd–Gd pairs at 4.34 Å and 1/3 at 4.47 Å)", "energy_meV_per_magnetic_atom": -0.9}, {"order": "spins opposed in 2/3 of the Gd–Gd pairs at 4.34 Å and 2/3 at 4.47 Å", "energy_meV_per_magnetic_atom": -0.9}, {"order": "spins opposed in none of the Gd–Gd pairs at 4.34 Å and all at 4.47 Å", "energy_meV_per_magnetic_atom": -0.6}, {"order": "parallel spins", "energy_meV_per_magnetic_atom": 0}]}, "ground_state": {"method": "r²SCAN", "program": "dft", "energy_above_hull_meV_per_atom": 0}, "notes_on_the_results": {"notes": ["By their coarse meshes of k-points, the list's energies can be several meV off.", "The lowest orders that were compared lie within 1 meV per magnetic atom of each other, so in this method the crystal would order only below about 10 K, if at all, unless other pairs of spins couple more strongly.", "Spins are opposed in 2/3 of the Gd–Gd pairs at 4.34 Å and in 1/3 at 4.47 Å. The spins form alternating (101) layers, 3.6 Å apart.", "This is the lowest state found from four collinear starts. The list's distances and energies, per Gd, are from rougher runs with fewer k-points, on the structure relaxed from parallel spins. With the full k-points, and relaxed only where that promised a gain, this state lies 0.8 meV per Gd below parallel spins. Relaxing this order promised next to no gain, so its structure is the one to which the parallel start relaxed."]}}